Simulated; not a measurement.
{"formula": "Nb4SiBi2", "space_group": "I4/mcm", "property": "Bader charges", "method": {"name": "r²SCAN, with Bader's analysis of the density", "program": "our DFT code", "known_error": "In our tests on over 100 crystals, our DFT code's and VASP's mean charges of an element differed by 0.01 e in the median, and by about 0.3 e at most, in perchlorates, where our DFT code's match a calculation with all the electrons."}, "notes": ["A Bader charge is not an oxidation state: in a salt it's usually smaller, and in an alloy it also counts how the atoms share the space.", "Our own script averages the atoms' charges, and gives any maximum of the density on a bond between two like atoms of a non-metal or metalloid to those atoms.", "Electrons between the atoms, as in an electride, count as an atom's unless the density has a maximum there.", "The values leave out spin–orbit coupling."], "values": {"mean_charges_e": {"Nb": 0.68, "Si": -1.1, "Bi": -0.81}, "mean_basin_volumes_Å3": {"Nb": 16.5, "Si": 15.1, "Bi": 29.4}}, "structure": {"cell": {"a": 10.652, "c": 4.933}, "sites": [["Nb", "16k", 0.0846, 0.1992, 0], ["Si", "4a", 0, 0, 0.25], ["Bi", "8h", 0.1374, 0.6374, 0]], "relaxed_in": "r²SCAN", "starting_structure": "a guess, made by putting other elements into another crystal's structure, and relaxing or resizing it with learned potentials"}, "ground_state": {"method": "r²SCAN", "program": "our DFT code", "energy_above_hull_meV_per_atom": 0, "magnetic_order": "none"}, "run_times": {"this_property": ["Our DFT code, r²SCAN single point with Bader charges (14 atoms, 320 k-points): 39 s on 4 vCPUs (AMD EPYC)."]}}